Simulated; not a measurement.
{"material": "P6₃/mmc C(0001) on Pmc2₁ InGaN₂(010) [wurtzite (10-10)]", "family": "metals on semiconductors and insulators", "design": {"substrate": "InGaN2", "film": "C P6_3/mmc", "fit": 1}, "method": "One abrupt interface between two stoichiometric slabs in vacuum, at 0 K, with the film strained to the substrate. Indices are on the axes of each space group's standard setting. Each crystal was relaxed beforehand in r²SCAN+rVV10 in VASP. The learned potential PET-MAD ranked its faces and endings, and with D3 chose the arrangement, and but for magnetic metals and some other magnets set the film's thinning and inner displacements and each slab's far face, which DFT holds as they are. r²SCAN+rVV10 in our DFT code (PAW, 480 eV, dipole correction) relaxed up to 6 Å on each side of the interface, and the same atoms of each slab alone, for up to three pairs of endings. The values are those of the pair with the highest work of separation less the cost of its two cuts, which is the potential's less what the bare slabs gain in DFT. Band edges are those of the unstrained bulk crystals in HSE06, plus any spin–orbit shift from r²SCAN in VASP, lined up by the atoms' potentials in each slab's middle, and followed to the interface along any field there.", "check_against_measurements": {"summary": "The barriers were compared with published measurements on 249 pairs, whatever face was measured and with a pair's two barriers related by its measured gap, and were 0.45 eV off for electrons and 0.53 for holes (root mean square), with the largest misses on wide gaps. Their differences between two substrates under one metal beat predicting none, though for electrons only narrowly without the gaps of over 5 eV, but those between two metals on one substrate didn't: they were 0.44 eV off against 0.38, though 70% of those measured at 0.2 eV or more had the right sign. The works were compared with those of 62 pairs, mostly from liquid drops on ceramics or glass and then raised by 28% (the median by which the solid metals' calculated surface energies exceed their liquids' measured surface tensions), and were 0.76 J/m² too high on average, most of all on nitrides, SiC and diamond, and their differences were worse than predicting none (1.04 against 0.54 J/m²). The dipole is unchecked. Where two metals' barriers were calculated to differ by 0.65 eV or more, the measured difference was typically a third of that, so a ranking of metals is the calculation's, and may not hold in real contacts. The 25 electron barriers that were calculated at 0.6 eV or less, with 1.5 eV or more for holes, were 0.5 eV too low on average. About a fifth of the library was added after this comparison: most of its magnets, ordered alloys and semimetals, every crystal of over 24 atoms, and those with Pr, Nd or a noble gas. Eleven electron barriers with those metals, seven of them Cr's, were then 0.77 eV off, or 0.43 without Cr on BN, which was 2.2 eV too low. Three more were stopped unfinished.", "properties": {"electron barrier": {"bar": "missed, with an error in a change of substrate of 0.63 eV, against a bar of 0.40 and 1.31 for predicting no change", "least_change_taken_as_resolved": "0.65 eV"}, "hole barrier": {"bar": "missed, with an error in a change of substrate of 0.80 eV, against a bar of 0.40 and 1.71 for predicting no change", "least_change_taken_as_resolved": "0.8 eV"}}, "failed": {"a barrier's change between two metals on one substrate": "an error of 0.44 eV, against a bar of 0.40 and 0.38 for predicting no change", "work of separation": "an error in a change of 1.04 J/m², against a bar of 0.45 and 0.54 for predicting no change"}}, "known_limit": "Against measurements of liquid metals on crystals with a gap, this method's works of separation did worse than predicting no change. They are those of ideal, clean faces, and can be many times the measured ones, above all on diamond, SiC and nitrides.", "warnings": ["Under this face, InGaN₂'s ordered cell has planes with unlike shares of In and Ga, where a random alloy's are alike. So its bare levels and the values belong to this ordering and ending, and needn't be the alloy's.", "InGaN₂ is a small ordered cell, which stands for a crystal whose mixed atoms are usually disordered. Its gap and band edges may differ from a random one's by a few tenths of an eV.", "Nothing tests how far the two crystals would react in time, or whether this interface could be grown. Other faces, endings or oxygen contents can give very different values."], "caution": "Some of these results are doubtful; see the notes after them.", "substrate": {"formula": "InGaN2", "space_group": "Pmc2_1", "lattice_lengths_A": [3.341, 5.848, 5.45], "face": "(010)", "cells_in_the_ending": 1, "outer_planes_before_relaxing": "InN, GaN at 1.0 Å, GaN at 2.8 Å", "on_the_relaxed_bare_face": "each element's outermost atom lies at a depth of 0.0 Å for N, 0.2 Å for In and 0.8 Å for Ga", "hse06_gap_eV": 1.59, "r2scan_rvv10_gap_without_spin_orbit_coupling_eV": 0.82, "spin_orbit_coupling_included": true, "bare_ionisation_energy_eV": 5.82, "bare_electron_affinity_eV": 4.23}, "film": {"formula": "C", "space_group": "P6_3/mmc", "lattice_lengths_A": [2.456, 2.456, 6.64], "face": "(0001)", "cells_in_the_ending": 1, "outer_planes_before_relaxing": "C₂, C₂ at 3.3 Å", "note": "The lattice lengths are the unstrained crystal's, and the bare levels the strained film's.", "bare_work_function_eV": 4.27}, "fit": "7 cells of C(0001) on 2 of InGaN₂(010), with [1-540] along [10-1], in 36.4 Å² and 120 atoms; the film is strained by +2.8% and −3.2% in the plane and +0.0% along its normal", "values": {"electron_barrier_eV": 0.78, "hole_barrier_eV": 0.81, "work_of_separation_J_per_m2": 0.44, "shortest_distance_across_A": 3.11, "interface_dipole_eV": -0.74}, "standard_errors": {"electron_barrier_eV": 0.17, "hole_barrier_eV": 0.17, "interface_dipole_eV": 0.17}, "definitions": {"electron_barrier_eV": "The substrate's conduction edge less the Fermi level.", "hole_barrier_eV": "The Fermi level less the substrate's valence edge.", "work_of_separation_J_per_m2": "The energy to part the interface into two relaxed slabs, with the film still strained.", "shortest_distance_across_A": "The shortest distance between an atom of the substrate and one of the film.", "interface_dipole_eV": "How far joining raises the film's levels against the substrate's, from where a common vacuum level puts them.", "standard_errors": "Rough allowances for tied endings, a field in a slab, charge in r²SCAN's bands or a semimetal's gap on the k-mesh. They aren't statistical, and leave out the method's own error."}, "search": ["the learned potential PET-MAD, with D3's dispersion, relaxed 32 placings of 2 pairs of endings, and has a work of separation of 0.33 J/m² for this one", "InGaN₂ ends, before relaxing and in one cell of its face, in InN, GaN at 1.0 Å, GaN at 2.8 Å", "C ends, before relaxing and in one cell of its face, in C₂, C₂ at 3.3 Å", "InGaN₂'s indices are on its ordered cell's axes, and its (010) is the (10-10) face of its parent wurtzite"], "other_endings": ["in the same DFT with InGaN₂ ending in GaN, InN at 1.0 Å, which ranks 0.08 J/m² behind: electron barrier 0.11 eV, hole barrier 1.48 eV, dipole −0.81 eV and work of separation 0.40 J/m², with a bare ionisation energy of 6.56 eV for InGaN₂ and C–N nearest across (its joined cell's furthest atom, of Ga, moved 0.35 Å; less sure, for charge in r²SCAN's own bands)"], "bonding": "shortest distance across 3.11 Å (C–N, the film's atom first); contacts within 1.17 times their covalent radii and 0.7 Å of both atoms' shortest: none", "structure": {"cell_A": [[3.341, 5.45, 0.0], [-3.341, 5.45, 0.0], [0.0, 0.0, 48.0]], "symbols": "In N Ga N N Ga N In In N Ga N N Ga N In In N Ga N N Ga N In In N Ga N N Ga N In In N Ga N N Ga N In In N Ga N N Ga N In In N Ga N N Ga N In In N Ga N N Ga N In C C C C C C C C C C C C C C C C C C C C C C C C C C C C C C C C C C C C C C C C C C C C C C C C C C C C C C C C", "substrate_atoms": 64, "positions_from_the_learned_potential_A": [[-0.0, 5.25, 6.87], [0.0, 3.22, 6.64], [-1.67, 8.16, 7.48], [-1.67, 6.23, 7.68], [1.67, 3.5, 9.33], [1.67, 5.43, 9.51], [0.0, 0.57, 10.36], [0.0, 2.74, 10.4], [-0.0, 5.45, 12.44], [-0.0, 3.28, 12.51], [-1.67, 8.17, 13.41], [-1.67, 6.22, 13.51], [1.67, 3.5, 15.19], [1.67, 5.44, 15.29], [-0.0, 0.55, 16.2], [-0.0, 2.72, 16.26], [-0.0, 5.45, 18.29], [-0.0, 3.28, 18.35], [-1.67, 8.17, 19.26], [-1.67, 6.22, 19.36], [1.67, 3.5, 21.04], [1.67, 5.44, 21.14], [-0.0, 0.55, 22.05], [-0.0, 2.72, 22.11], [-0.0, 5.46, 24.14], [0.0, 3.29, 24.2], [-1.67, 8.16, 25.06], [-1.67, 6.23, 25.2], [1.68, 3.51, 26.88], [1.67, 5.46, 27.05], [0.0, 0.52, 27.87], [0.0, 2.56, 27.73], [-0.0, 10.7, 6.87], [0.0, 8.67, 6.64], [1.67, 8.16, 7.48], [1.67, 6.23, 7.68], [-1.67, 3.5, 9.33], [-1.67, 5.43, 9.51], [0.0, 6.02, 10.36], [0.0, 8.19, 10.4], [0.0, 10.9, 12.44], [-0.0, 8.73, 12.51], [1.67, 8.17, 13.41], [1.67, 6.22, 13.51], [-1.67, 3.5, 15.19], [-1.67, 5.44, 15.29], [-0.0, 6.0, 16.2], [0.0, 8.17, 16.26], [0.0, 10.9, 18.29], [-0.0, 8.73, 18.35], [1.67, 8.17, 19.26], [1.67, 6.22, 19.36], [-1.67, 3.5, 21.04], [-1.67, 5.44, 21.14], [-0.0, 6.0, 22.05], [0.0, 8.17, 22.11], [-0.0, 0.02, 24.14], [0.0, 8.74, 24.2], [1.67, 8.16, 25.06], [1.67, 6.23, 25.2], [-1.67, 3.51, 26.88], [-1.67, 5.46, 27.05], [-0.0, 5.97, 27.87], [0.0, 8.02, 27.75], [-0.8, 6.87, 41.36], [-0.32, 5.57, 41.36], [-0.85, 6.96, 37.82], [-1.82, 5.93, 37.82], [-0.81, 6.82, 34.35], [-0.32, 5.52, 34.35], [-0.89, 6.83, 30.95], [-1.85, 5.8, 30.96], [1.11, 5.31, 41.36], [1.59, 4.01, 41.36], [1.06, 5.41, 37.82], [0.09, 4.37, 37.82], [1.1, 5.26, 34.35], [1.59, 3.96, 34.35], [1.03, 5.28, 30.95], [0.06, 4.25, 30.93], [-1.28, 4.53, 41.36], [-0.79, 3.23, 41.36], [-1.33, 4.63, 37.82], [1.05, 9.05, 37.82], [-1.28, 4.49, 34.35], [-0.8, 3.18, 34.35], [-1.36, 4.5, 30.93], [1.02, 8.92, 30.92], [0.63, 2.98, 41.36], [-2.23, 7.12, 41.36], [0.58, 3.07, 37.82], [-0.38, 2.04, 37.82], [0.63, 2.93, 34.35], [-2.23, 7.07, 34.35], [0.55, 2.94, 30.93], [-0.42, 1.91, 30.95], [1.58, 7.65, 41.36], [2.07, 6.34, 41.36], [1.53, 7.74, 37.82], [0.57, 6.71, 37.82], [1.58, 7.6, 34.35], [2.07, 6.3, 34.35], [1.5, 7.61, 30.94], [0.54, 6.58, 30.96], [0.15, 0.64, 41.36], [-2.7, 4.79, 41.36], [0.1, 0.74, 37.82], [2.48, 5.15, 37.82], [0.15, 0.59, 34.35], [-2.71, 4.74, 34.35], [0.07, 0.61, 30.97], [2.45, 5.03, 30.95], [-0.32, 9.21, 41.36], [0.16, 7.9, 41.36], [-0.38, 9.3, 37.82], [-1.34, 8.27, 37.82], [-0.33, 9.16, 34.35], [0.16, 7.85, 34.35], [-0.41, 9.18, 30.92], [-1.37, 8.14, 30.92]], "relaxed_positions_A": [[-0.0, 5.25, 6.87], [0.0, 3.22, 6.64], [-1.67, 8.16, 7.48], [-1.67, 6.23, 7.68], [1.67, 3.5, 9.33], [1.67, 5.43, 9.51], [0.0, 0.57, 10.36], [0.0, 2.74, 10.4], [0.0, 5.45, 12.44], [0.0, 3.28, 12.51], [-1.67, 8.17, 13.41], [-1.67, 6.22, 13.51], [1.67, 3.5, 15.19], [1.67, 5.44, 15.29], [0.0, 0.55, 16.2], [0.0, 2.72, 16.26], [0.0, 5.45, 18.29], [0.0, 3.28, 18.35], [-1.67, 8.17, 19.26], [-1.67, 6.22, 19.36], [1.67, 3.5, 21.04], [1.67, 5.44, 21.14], [0.0, 0.55, 22.05], [0.0, 2.72, 22.11], [0.01, 5.47, 24.15], [0.0, 3.3, 24.2], [-1.67, 8.17, 25.06], [-1.66, 6.24, 25.21], [1.68, 3.52, 26.88], [1.68, 5.47, 27.06], [0.01, 0.52, 27.88], [0.02, 2.57, 27.75], [-0.0, 10.7, 6.87], [0.0, 8.67, 6.64], [1.67, 8.16, 7.48], [1.67, 6.23, 7.68], [-1.67, 3.5, 9.33], [-1.67, 5.43, 9.51], [0.0, 6.02, 10.36], [0.0, 8.19, 10.4], [0.0, 10.9, 12.44], [0.0, 8.73, 12.51], [1.67, 8.17, 13.41], [1.67, 6.22, 13.51], [-1.67, 3.5, 15.19], [-1.67, 5.44, 15.29], [0.0, 6.0, 16.2], [0.0, 8.17, 16.26], [0.0, 10.9, 18.29], [0.0, 8.73, 18.35], [1.67, 8.17, 19.26], [1.67, 6.22, 19.36], [-1.67, 3.5, 21.04], [-1.67, 5.44, 21.14], [0.0, 6.0, 22.05], [0.0, 8.17, 22.11], [0.01, 0.02, 24.15], [0.01, 8.75, 24.2], [1.68, 8.17, 25.07], [1.68, 6.24, 25.21], [-1.65, 3.52, 26.88], [-1.66, 5.47, 27.06], [0.01, 5.99, 27.88], [0.01, 8.04, 27.74], [-0.8, 6.83, 41.21], [-0.32, 5.53, 41.2], [-0.85, 6.93, 37.66], [-1.82, 5.89, 37.67], [-0.82, 6.8, 34.32], [-0.34, 5.49, 34.32], [-0.9, 6.82, 30.97], [-1.86, 5.79, 30.97], [1.11, 5.28, 41.21], [1.59, 3.97, 41.2], [1.06, 5.37, 37.66], [0.09, 4.34, 37.67], [1.09, 5.24, 34.32], [1.57, 3.93, 34.32], [1.01, 5.27, 30.98], [0.05, 4.24, 30.95], [-1.28, 4.5, 41.21], [-0.79, 3.19, 41.2], [-1.33, 4.59, 37.66], [1.05, 9.01, 37.67], [-1.3, 4.46, 34.32], [-0.81, 3.16, 34.32], [-1.37, 4.49, 30.95], [1.01, 8.91, 30.94], [0.63, 2.94, 41.21], [-2.23, 7.09, 41.2], [0.58, 3.03, 37.66], [-0.38, 2.0, 37.67], [0.61, 2.9, 34.32], [-2.24, 7.05, 34.33], [0.53, 2.93, 30.95], [-0.43, 1.89, 30.98], [1.58, 7.61, 41.21], [2.07, 6.31, 41.2], [1.53, 7.7, 37.66], [0.57, 6.67, 37.67], [1.56, 7.58, 34.32], [2.05, 6.27, 34.32], [1.49, 7.6, 30.97], [0.53, 6.57, 30.98], [0.15, 0.6, 41.21], [-2.7, 4.75, 41.2], [0.1, 0.7, 37.66], [2.48, 5.12, 37.67], [0.13, 0.57, 34.33], [-2.72, 4.72, 34.32], [0.06, 0.59, 30.98], [2.43, 5.02, 30.97], [-0.32, 9.17, 41.21], [0.16, 7.86, 41.2], [-0.38, 9.26, 37.66], [-1.34, 8.23, 37.67], [-0.34, 9.13, 34.32], [0.14, 7.83, 34.32], [-0.42, 9.16, 30.94], [-1.38, 8.13, 30.95]], "largest_force_eV_per_A": 0.176}, "notes_on_the_results": {"warnings": ["C has few states at its Fermi level, which its faces, strain or doping can therefore move, and it's calculated without spin–orbit coupling. On this k-mesh its slab shows a gap of 0.33 eV, within which that level is unsure, and the standard errors allow half of it."]}, "run_times": ["structure search with the learned potential PET-MAD and D3 (120 atoms): 424 s on 16 vCPUs (AMD EPYC).", "r²SCAN+rVV10 potentials and edges of a bulk crystal in our DFT code (8 atoms): 4 s on 16 vCPUs (AMD EPYC).", "HSE06 band edges of a bulk crystal in our DFT code (8 atoms): 22 s on 16 vCPUs (AMD EPYC).", "r²SCAN+rVV10 relaxation of a slab in our DFT code, 5 runs (56 to 120 atoms): 80 to 428 s each on 16 vCPUs (AMD EPYC, Intel Xeon).", "r²SCAN+rVV10 single point of a slab in our DFT code, 2 runs (120 atoms): 211 to 353 s each on 60 vCPUs (AMD EPYC, Intel Xeon).", "r²SCAN+rVV10 single point of a slab in our DFT code, 3 runs (56 to 64 atoms): 82 to 213 s each on 16 vCPUs (AMD EPYC)."]}